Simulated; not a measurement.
{"formula": "Ti10CuSb5", "space_group": "I422", "property": "orbital make-up of the electronic states", "method": {"name": "r²SCAN, with Löwdin's projections of the states", "program": "our DFT code", "known_error": "In our tests on 61 crystals, our DFT code and VASP agreed within 0.05 eV on a centre and 1 point on a share nine times in ten, but another choice of orbitals often changes a share by 10 to 60% of itself, and typically moves a centre by 0.1 eV, or by 0.3 for an early metal's d and 0.7 for a metal's p."}, "notes": ["Our DFT code projects the states on free atoms' orbitals, made orthogonal by Löwdin's method, and our own script averages over energy, so counts and shares are approximate.", "A shell's centre is the mean energy of the middle 80% of its filled states, over all its element's atoms, and its marks are the means around their 10% and 90% points. Its count includes its share of the bonds, so a formally empty shell has one too.", "Energies are from the Fermi level, and states are counted down to −12 eV, or −17 for Ti 3d, Sb 5s and Sb 5p. A shell may have gaps between its marks, so its centre is a mean and needn't be a level. Weight in a distant band can pull a mark far out, and the centre too.", "Densities of states are of both spins, and are converged to about 5%, except beside narrow peaks and in dips. Those at the Fermi level are averaged over about 0.1 eV, so beside a steep edge they take in its tail.", "The rest of the states lies in shells that aren't named, such as most elements' outer s, or in no orbital, as between the atoms. Most metals' empty p shells aren't projected on, so their neighbours' counts and shares take in part of that weight.", "These states are calculated without spin–orbit coupling, which would split Sb 5p."], "values": {"filled_shells": {"Ti 3d": {"electrons_per_atom": 3.1, "centre_eV": -1.46, "lower_mark_eV": -4.5, "upper_mark_eV": -0.3}, "Cu 3d": {"electrons_per_atom": 9.6, "centre_eV": -3.41, "lower_mark_eV": -4.2, "upper_mark_eV": -2.5}, "Sb 5s": {"electrons_per_atom": 1.5, "centre_eV": -10.55, "lower_mark_eV": -11.4, "upper_mark_eV": -8.0}, "Sb 5p": {"electrons_per_atom": 3.8, "centre_eV": -3.94, "lower_mark_eV": -5.7, "upper_mark_eV": -2.3}}, "states_at_the_fermi_level_per_eV_per_atom": 0.66, "mean_states_per_eV_per_atom_in_ranges_from_the_fermi_level": {"−1.5 to 0 eV": 1.01, "−0.3 to 0 eV": 0.64, "0 to 0.3 eV": 0.92, "0 to 1.5 eV": 0.93}, "shares_at_the_fermi_level_percent": {"Ti 3d": 88, "Sb 5p": 3, "Cu 3d": 2, "the rest": 7}, "states_at_the_fermi_level_per_eV_per_atom_of_its_element": {"Ti 3d": 0.93, "Cu 3d": 0.16, "Sb 5s": 0.007, "Sb 5p": 0.064}}, "structure": {"cell": {"a": 10.471, "c": 5.216}, "sites": [["Ti", "4c", 0, 0.5, 0], ["Ti", "16k", 0.0758, 0.2212, 0.2427], ["Cu", "2a", 0, 0, 0], ["Sb", "2b", 0, 0, 0.5], ["Sb", "8j", 0.1636, 0.6636, 0.25]], "relaxed_in": "r²SCAN", "starting_structure": "a guess, made by putting other elements into another crystal's structure, and relaxing or resizing it with learned potentials"}, "ground_state": {"method": "r²SCAN", "program": "our DFT code", "energy_above_hull_meV_per_atom": 0, "magnetic_order": "none"}, "notes_on_the_results": {"notes": ["Within 1.5 eV of the Fermi level the density of states, per eV and atom and averaged over about 0.1 eV, is highest (1.58) at −0.70 eV. It stays above half of that from −1.08 to −0.28 eV. Within 1.5 eV of the Fermi level it is lowest (0.48) at the lower end of that range."]}, "run_times": {"this_property": ["Our DFT code, r²SCAN single point with density of states (16 atoms, 8×8×8 k-mesh, 14×14×14 k-mesh for the density of states): 2.0 min on 16 vCPUs (AMD EPYC)."]}}